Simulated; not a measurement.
{"formula": "LaFeGeN", "space_group": "P4/nmm", "property": "Bader charges", "method": {"name": "r²SCAN, with Bader's analysis of the density", "program": "our DFT code", "known_error": "In our tests on over 100 crystals, our DFT code's and VASP's mean charges of an element differed by 0.01 e in the median, and by about 0.3 e at most, in perchlorates, where our DFT code's match a calculation with all the electrons."}, "notes": ["A Bader charge is not an oxidation state: in a salt it's usually smaller, and in an alloy it also counts how the atoms share the space.", "Our own script averages the atoms' charges, and gives any maximum of the density on a bond between two like atoms of a non-metal or metalloid to those atoms.", "Electrons between the atoms, as in an electride, count as an atom's unless the density has a maximum there.", "The remaining notes are on the crystal's structure and ground state.", "r²SCAN can give a metal moments that are too large, or that the real one lacks, and can choose the wrong order."], "values": {"mean_charges_e": {"La": 1.77, "Fe": 0.17, "Ge": -0.23, "N": -1.71}, "mean_basin_volumes_Å3": {"La": 19.8, "Fe": 13.6, "Ge": 17.4, "N": 14.9}}, "structure": {"origin_choice": 2, "cell": {"a": 3.823, "c": 8.977}, "sites": [["La", "2c", 0.25, 0.25, 0.3504], ["Fe", "2a", 0.75, 0.25, 0], ["Ge", "2c", 0.25, 0.25, 0.8365], ["N", "2c", 0.25, 0.25, 0.6223]], "relaxed_in": "r²SCAN", "starting_structure": "a guess, made by putting other elements into another crystal's structure, and relaxing or resizing it with learned potentials"}, "ground_state": {"method": "r²SCAN", "program": "our DFT code", "energy_above_hull_meV_per_atom": 0, "magnetic_order": "ferromagnetic"}, "run_times": {"this_property": ["Our DFT code, r²SCAN single point with Bader charges (8 atoms, 648 k-points, spin-polarised): 48 s on 4 vCPUs (AMD EPYC)."]}}